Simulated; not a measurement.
{"property": "local vibrational modes of a defect", "host": "wurtzite ZnO", "formula": "ZnO", "defect": "F on a site of O paired with Na on a site of Zn", "symbol": "F_O–Na_Zn", "charge": "0", "space_group_of_the_host": "P6_3mc", "series": ["Local modes of F on a site of O paired with another defect, in wurtzite ZnO", "Local modes of F_O–Na_Zn in wurtzite ZnO, by charge", "Local modes of F_O–Na_Zn(0) across hosts"], "method": "Every value is calculated by DFT, and not measured, in the plane-wave PAW program VASP 6.6.1, and is in the meta-GGA r²SCAN unless it's under another method's name. The cell has 72 sites, on the lattice of r²SCAN in our DFT code, with one mean-value k-point, a cutoff of 500 eV and the PAW files F_GW_new, Na_pv, O_GW_new and Zn_GW. Each run began with a rough one in PBEsol. The form and spin that it starts from were the lowest at this charge in HSE06, in a search of many sites, shapes and spins in our DFT code, on an earlier build, in which this charge is stable for some Fermi levels. That leaves out states whose carrier spreads into the host's bands. Such a search misses a lower form in about 4% of cases. r²SCAN relaxed that start, and moved each light atom (Na#2 and F#1) by ±0.02 Å along three axes. The other force constants began as the perfect supercell's in r²SCAN, with guessed springs for new bonds. Those that a local mode needs were then calculated, by further moves along it, until at least 95% of it lay along calculated moves. That analysis is by our own code. To compare methods, the screened hybrid HSE06 and the GGAs PBEsol and RPBE were each set to relax the defect in that cell, and to move it there along the highest of those modes, up to three (only the highest of a degenerate set), allowing for a small change in their shape. All keep that one lattice. Each method's own would change its values. There is no dispersion term, spin–orbit coupling, temperature or zero-point expansion of the lattice.", "lab_check": "For modes of heavier atoms, r²SCAN passed a check against 45 measured lines in semiconductors, with none in an oxide. It found no mode for one. Its harmonic values of the rest were 2.0% off on average and 9% at worst, and its changes between defects in one host were 8% off, with the right sign in 269 of the 270 that were over 3%. HSE06 was about 2% off, and PBEsol and RPBE 3 to 4% too low. Over both H and heavier atoms, 45 isotope shifts were 4.6% off. Most of the measured lines were read in abstracts, reviews and tables, and no mode in a gap of the host's bands was among them.", "known_error": "In 95 defects in oxides, nitrides and other crystals with wide gaps, a cell of about twice this size changed local modes by 0.5% on average and 2.6% at most, but for one that relaxed otherwise. A 2×2×2 k-mesh changed those of about 120 defects by 0.2% on average and 3% at most. Harder PAW files at 950 eV changed 115 defects' modes by 0.5% on average and 7% at most. Moving every atom changed three defects' by at most 0.2%. A mode near a band's edge can count as local in one cell and not in another, and one can be missed if it's weakly localised, above all in a gap, or if it lies mostly on a displaced neighbour. Under 1,000 cm⁻¹ HSE06's values, which come from its forces, are now and then rough. ", "definitions": "A local mode here lies outside the perfect crystal's phonon bands (over 1% above their top, or in a gap and 2.5% clear of them), and has at least 30% of its kinetic energy on the light atoms and their neighbours. The defect's other atoms may have modes of their own, which are given apart, and only where they were calculated and lie over 2% above the bands. The point group is that of the atoms within about 3 Å of the defect, to 0.05 Å. Modes that it makes degenerate are given as one, at their mean, since the cell's shape and its k-points can split them, and can lower the point group too. Wavenumbers are harmonic unless they're called anharmonic, and are for each element's commonest isotope. Whether a mode shows in infrared absorption or Raman scattering isn't calculated. A light atom's force constants and own wavenumbers are with every other atom held, along its three principal axes, and aren't lines of a spectrum. Its quartiles are those of the wavenumbers among which its kinetic energy along that axis is shared once all atoms move. Inside the host's bands these are rough, since they rest mostly on the perfect crystal's force constants, and are no sharp lines. A small v is a vacancy.", "structure_in_r²SCAN": {"shape": "One F lies on a 4-fold site of O, with 3 Zn at 2.10 to 2.14 Å and 1 Na at 2.18 Å. One Na lies on a 4-fold site of Zn, with 3 O at 2.16 to 2.19 Å and 1 F at 2.18 Å. Those two atoms are 2.18 Å apart.", "point_group": "Cs", "atoms_Å": {"F#1": "0.000 0.000 0.000", "Na#2": "-0.004 -2.071 0.676", "Zn#3": "-1.775 0.804 0.778", "Zn#4": "1.782 0.796 0.774", "Zn#5": "-0.003 -0.239 -2.123", "O#6": "1.763 -3.133 0.018", "O#7": "-1.774 -3.131 0.018", "O#8": "-0.003 -2.099 2.863"}, "largest_force_left_eV/Å": 0.006}, "electrons_in_r²SCAN": {"net_spin_μB": 0, "least_gap_within_one_spin_at_the_k_point_eV": 2.3, "energies_of_other_net_spins_above_it_unrelaxed_eV": {"2 μB": 2.28}}, "top_of_the_host's_phonon_bands_in_r²SCAN": "584 cm⁻¹, from the force constants of a perfect cell of 140 sites. Those lack the long-range field of the longest longitudinal optical waves, which may lie higher, or in a gap. Without that field a gap among the optical bands can also close, and a mode in it then isn't listed.", "local_modes": [{"r²SCAN_wavenumber_cm⁻¹": 323, "degeneracy": 1, "lies": "in the gap between the host's phonon bands, from 269 to 379 cm⁻¹", "motion": "It's shared by F#1 and Na#2.", "shares_of_its_kinetic_energy": {"F#1": 0.55, "Na#2": 0.36}, "moves_for_a_longest_of_1": {"F#1": "0.00 0.98 -0.21", "Na#2": "0.00 -0.70 0.24", "O#6": "0.08 -0.05 -0.03", "O#7": "-0.08 -0.05 -0.04"}, "changes_of_bonds_with_those_moves": {"Na#2–O#6": -0.17, "Na#2–O#7": -0.17, "F#1–Na#2": 1.73, "Na#2–O#8": -0.21, "F#1–Zn#3": -0.33, "F#1–Zn#4": -0.33, "F#1–Zn#5": -0.11}, "direction_of_F#1's_move": "78° from the c axis", "by_method_cm⁻¹": {"r²SCAN": 323, "HSE06": 319, "PBEsol": 307, "RPBE": 343}, "methods'_range_as_%_of_their_mean": 11.1}, {"r²SCAN_wavenumber_cm⁻¹": 290, "degeneracy": 1, "lies": "in the gap between the host's phonon bands, from 269 to 379 cm⁻¹", "shares_of_its_kinetic_energy": {"F#1": 0.82, "Zn#3": 0.04, "Zn#4": 0.04}, "moves_for_a_longest_of_1": {"F#1": "-1.00 0.00 -0.01", "Na#2": "0.09 0.00 0.01", "Zn#3": "0.12 -0.03 -0.03", "Zn#4": "0.12 0.02 0.03", "Zn#5": "0.06 0.00 0.00"}, "changes_of_bonds_with_those_moves": {"F#1–Zn#3": -0.96, "F#1–Zn#4": 0.97}, "direction_of_F#1's_move": "89° from the c axis", "by_method_cm⁻¹": {"r²SCAN": 290, "HSE06": 290, "PBEsol": 275, "RPBE": 302}, "methods'_range_as_%_of_their_mean": 9.1}], "light_atoms_in_r²SCAN": [{"atom": "Na#2", "neighbours_Å": {"O#6": 2.164, "O#7": 2.165, "F#1": 2.179, "O#8": 2.187}, "principal_axes": [{"axis": "-1.00 -0.02 -0.02", "force_constant_eV/Å²": 7.18, "own_wavenumber_cm⁻¹": 291, "quartiles_cm⁻¹": [190, 250, 290]}, {"axis": "-0.03 0.67 0.75", "force_constant_eV/Å²": 6.43, "own_wavenumber_cm⁻¹": 276, "quartiles_cm⁻¹": [170, 250, 320]}, {"axis": "0.00 -0.75 0.67", "force_constant_eV/Å²": 5.61, "own_wavenumber_cm⁻¹": 258, "quartiles_cm⁻¹": [180, 210, 320]}]}, {"atom": "F#1", "neighbours_Å": {"Zn#3": 2.098, "Zn#4": 2.1, "Zn#5": 2.136, "Na#2": 2.179}, "principal_axes": [{"axis": "-1.00 -0.02 -0.02", "force_constant_eV/Å²": 5.98, "own_wavenumber_cm⁻¹": 293, "quartiles_cm⁻¹": [290, 290, 290]}, {"axis": "-0.03 0.92 0.40", "force_constant_eV/Å²": 5.49, "own_wavenumber_cm⁻¹": 280, "quartiles_cm⁻¹": [260, 270, 320]}, {"axis": "-0.01 -0.40 0.92", "force_constant_eV/Å²": 5.05, "own_wavenumber_cm⁻¹": 269, "quartiles_cm⁻¹": [230, 270, 270]}]}], "bonds_by_method_Å": {"mean from Na#2 to O#6, O#7 and O#8": {"r²SCAN": 2.172, "HSE06": 2.17, "PBEsol": 2.182, "RPBE": 2.154}, "mean from F#1 to Zn#3, Zn#4 and Zn#5": {"r²SCAN": 2.111, "HSE06": 2.112, "PBEsol": 2.118, "RPBE": 2.114}}, "host_crystal": {"primitive_cell_Å": ["3.2354 0.0000 0.0000", "-1.6177 2.8020 0.0000", "0.0000 0.0000 5.2115"], "supercell_matrices": {"72 sites": [[-1, -3, -1], [1, 3, -1], [3, 0, -1]]}}, "run_times": ["r²SCAN relaxation, force constants and local modes, in VASP, in the small cell (72 atoms): 5,441 s on 16 vCPUs (Intel Xeon).", "HSE06 relaxation and displacements, in VASP, in the small cell (72 atoms): 2,206 s on 32 vCPUs (Intel Xeon).", "PBEsol relaxation and displacements, in VASP, in the small cell (72 atoms): 737 s on 16 vCPUs (AMD EPYC).", "RPBE relaxation and displacements, in VASP, in the small cell (72 atoms): 782 s on 16 vCPUs (AMD EPYC).", "r²SCAN single point at another spin, in VASP, in the small cell (72 atoms): 363 s on 16 vCPUs (AMD EPYC)."]}